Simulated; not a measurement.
{"series": "Wet etching by OH⁻, with 2 further water molecules: Si(OH)₃ bound to another Si through O", "what_changes": "the group that leaves", "about": "These values are gathered from the members' own records, and the series may have further members that aren't given here. A pair of members is compared in the methods that have both. The methods disagree on it if two put it in opposite orders, each by more than any stated margin, and it's otherwise too close to tell if one is within that margin. Signs are counted likewise. A percentage is null where the mean size is within the margin. Agreement between methods doesn't show that they're right.", "quantities": [{"quantity": "the free-energy barrier at 25 °C, in kJ/mol, as the largest rise from the separate reactants, their complex or an intermediate", "methods_and_checks": ["Each cluster is a free molecule, whose name gives the bond that breaks after a dash, or as atoms 1 and 2 of its SMILES, and one step's rate isn't a film's etch rate. The functionals' values are def2-TZVPD single points by PySCF 2.15.1, in SMD water unless another continuum is named, on B3LYP-D4's structures, which a learned potential proposed, and with B3LYP-D4's vibrations. Any CCSD(T) is Psi4 1.11's DLPNO, with MP2's correction to the basis limit and ωB97M-V's solvation. The separate reactants are the cluster alone, and the etchant with its waters, each at 1 mol/L but for water, which is pure. Every method's barrier is along the path whose top is the lowest found by ωB97M-V, though it may start from a minimum beside that path, and every method's highest free energy is on that same path, which needn't be the lowest by the other methods. These calculations missed their check against measurements. ωB97M-V's barriers are 13 kJ/mol (17%) off on average for molecules in water, and order 49 of 53 clearly different pairs rightly, but its differences are about as far off as the measured ones are large. Against films' etch rates it's 27 kJ/mol (30%) off for Si, Ge and their compounds, and 44 (54%) too low for metals' oxides. It orders only 24 of 35 clear pairs of films rightly, and wrongly makes nitride faster than silica in dilute HF, and Ge slower than Si in H₂O₂.", "Water's own path also runs in such a bath, so a barrier above water's doesn't mean that this etchant slows the step."], "members": [{"member": "Si(OH)₃–OSiH₃", "note": "Associative.", "ωB97M-V": 49.3, "PBE0-D3(BJ)": 56.4, "r²SCAN-D4": 49.7, "LC-ωPBE-D3(BJ)": 53.6, "CCSD(T)": 52.9, "ωB97M-V in C-PCM": 44.2}, {"member": "Si(OH)₃–OSi(OH)₃", "note": "Associative.", "ωB97M-V": 44.0, "PBE0-D3(BJ)": 48.2, "r²SCAN-D4": 47.2, "LC-ωPBE-D3(BJ)": 43.2, "CCSD(T)": 47.8, "ωB97M-V in C-PCM": 44.8}], "agreement": {"margin": 4.0, "all methods": {"on_each_member's_sign": {"agree": 2, "disagree": 0}, "on_each_pair's_order": {"agree": 0, "disagree": 0, "too_close_to_tell": 1}}, "PBE0-D3(BJ) against ωB97M-V": {"on_each_member's_sign": {"agree": 2, "disagree": 0}, "on_each_pair's_order": {"agree": 1, "disagree": 0}, "mean_difference": 5.65, "mean_absolute_difference_as_percent_of_the_mean_size": 12.1, "mean_absolute_difference_in_changes_between_members_as_percent_of_their_mean_size": 54.7}, "r²SCAN-D4 against ωB97M-V": {"on_each_member's_sign": {"agree": 2, "disagree": 0}, "on_each_pair's_order": {"agree": 0, "disagree": 0, "too_close_to_tell": 1}, "mean_difference": 1.8, "mean_absolute_difference_as_percent_of_the_mean_size": 3.9, "mean_absolute_difference_in_changes_between_members_as_percent_of_their_mean_size": 52.8}, "LC-ωPBE-D3(BJ) against ωB97M-V": {"on_each_member's_sign": {"agree": 2, "disagree": 0}, "on_each_pair's_order": {"agree": 1, "disagree": 0}, "mean_difference": 1.75, "mean_absolute_difference_as_percent_of_the_mean_size": 5.5, "mean_absolute_difference_in_changes_between_members_as_percent_of_their_mean_size": 96.2}, "CCSD(T) against ωB97M-V": {"on_each_member's_sign": {"agree": 2, "disagree": 0}, "on_each_pair's_order": {"agree": 1, "disagree": 0}, "mean_difference": 3.7, "mean_absolute_difference_as_percent_of_the_mean_size": 7.9, "mean_absolute_difference_in_changes_between_members_as_percent_of_their_mean_size": 3.8}, "ωB97M-V in C-PCM against ωB97M-V": {"on_each_member's_sign": {"agree": 2, "disagree": 0}, "on_each_pair's_order": {"agree": 0, "disagree": 0, "too_close_to_tell": 1}, "mean_difference": -2.15, "mean_absolute_difference_as_percent_of_the_mean_size": 6.3, "mean_absolute_difference_in_changes_between_members_as_percent_of_their_mean_size": 111.3}}}, {"quantity": "the path's highest free energy above the separate reactants at 25 °C, in kJ/mol", "methods_and_checks": ["Each cluster is a free molecule, whose name gives the bond that breaks after a dash, or as atoms 1 and 2 of its SMILES, and one step's rate isn't a film's etch rate. The functionals' values are def2-TZVPD single points by PySCF 2.15.1, in SMD water unless another continuum is named, on B3LYP-D4's structures, which a learned potential proposed, and with B3LYP-D4's vibrations. Any CCSD(T) is Psi4 1.11's DLPNO, with MP2's correction to the basis limit and ωB97M-V's solvation. The separate reactants are the cluster alone, and the etchant with its waters, each at 1 mol/L but for water, which is pure. Every method's barrier is along the path whose top is the lowest found by ωB97M-V, though it may start from a minimum beside that path, and every method's highest free energy is on that same path, which needn't be the lowest by the other methods. These calculations missed their check against measurements. ωB97M-V's barriers are 13 kJ/mol (17%) off on average for molecules in water, and order 49 of 53 clearly different pairs rightly, but its differences are about as far off as the measured ones are large. Against films' etch rates it's 27 kJ/mol (30%) off for Si, Ge and their compounds, and 44 (54%) too low for metals' oxides. It orders only 24 of 35 clear pairs of films rightly, and wrongly makes nitride faster than silica in dilute HF, and Ge slower than Si in H₂O₂.", "Water's own path also runs in such a bath, so a barrier above water's doesn't mean that this etchant slows the step."], "members": [{"member": "Si(OH)₃–OSiH₃", "ωB97M-V": 23.9, "PBE0-D3(BJ)": 28.9, "r²SCAN-D4": 21.1, "LC-ωPBE-D3(BJ)": 31.2, "CCSD(T)": 27.7, "ωB97M-V in C-PCM": 14.4}, {"member": "Si(OH)₃–OSi(OH)₃", "ωB97M-V": 6.1, "PBE0-D3(BJ)": 5.4, "r²SCAN-D4": 0.9, "LC-ωPBE-D3(BJ)": 9.7, "CCSD(T)": 11.1, "ωB97M-V in C-PCM": -3.1}], "agreement": {"margin": 4.0, "all methods": {"on_each_member's_sign": {"agree": 1, "disagree": 0, "too_close_to_tell": 1}, "on_each_pair's_order": {"agree": 1, "disagree": 0}}, "PBE0-D3(BJ) against ωB97M-V": {"on_each_member's_sign": {"agree": 2, "disagree": 0}, "on_each_pair's_order": {"agree": 1, "disagree": 0}, "mean_difference": 2.15, "mean_absolute_difference_as_percent_of_the_mean_size": 19.0, "mean_absolute_difference_in_changes_between_members_as_percent_of_their_mean_size": 32.0}, "r²SCAN-D4 against ωB97M-V": {"on_each_member's_sign": {"agree": 1, "disagree": 0, "too_close_to_tell": 1}, "on_each_pair's_order": {"agree": 1, "disagree": 0}, "mean_difference": -4.0, "mean_absolute_difference_as_percent_of_the_mean_size": 26.7, "mean_absolute_difference_in_changes_between_members_as_percent_of_their_mean_size": 13.5}, "LC-ωPBE-D3(BJ) against ωB97M-V": {"on_each_member's_sign": {"agree": 2, "disagree": 0}, "on_each_pair's_order": {"agree": 1, "disagree": 0}, "mean_difference": 5.45, "mean_absolute_difference_as_percent_of_the_mean_size": 36.3, "mean_absolute_difference_in_changes_between_members_as_percent_of_their_mean_size": 20.8}, "CCSD(T) against ωB97M-V": {"on_each_member's_sign": {"agree": 2, "disagree": 0}, "on_each_pair's_order": {"agree": 1, "disagree": 0}, "mean_difference": 4.4, "mean_absolute_difference_as_percent_of_the_mean_size": 29.3, "mean_absolute_difference_in_changes_between_members_as_percent_of_their_mean_size": 6.7}, "ωB97M-V in C-PCM against ωB97M-V": {"on_each_member's_sign": {"agree": 1, "disagree": 0, "too_close_to_tell": 1}, "on_each_pair's_order": {"agree": 1, "disagree": 0}, "mean_difference": -9.35, "mean_absolute_difference_as_percent_of_the_mean_size": 62.3, "mean_absolute_difference_in_changes_between_members_as_percent_of_their_mean_size": 1.7}}}]}